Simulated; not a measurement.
{"reaction": "SiBr3NH2 + NH3 → SiBr2(NH2)2 + HBr", "what": "Protolysis in the gas: the NH2 of NH3 takes the place of Br on Si, and that leaves with its H.", "about": "One reaction of two uncharged molecules in the gas. The first is a precursor for atomic layer or chemical vapour deposition, a fragment of one or the product of its earlier exchanges, and the other a co-reactant, etchant, by-product or radical that it may meet. Such reactions run where doses overlap, and are only analogues of those on a surface. The reaction was listed by rule, so the same pair may react faster in another way, and its molecules may never have been made. Each is taken as a monomer, though some, such as BH3 and many of Al's, dimerise. Formulas show which atoms are joined, and no multiple bonds.", "method": {"program": "PySCF 2.15.1, in Gaussian basis sets with density fitting. Elements beyond Kr have scalar-relativistic core potentials, and lighter ones no relativity.", "search": "The learned potential OrbMol-v2 searched each molecule's shapes, conformers and spins. It sought the path from random guesses with the bonds half made, and by drawing the free molecules together, and followed each saddle down on both sides. Isomers of one complex are taken to interconvert freely.", "structures": "The lowest few forms of each molecule and the lowest path's saddles were relaxed in ωB97X-D3(BJ), in def2-TZVP with def2-SVP on C and H. So were that path's intermediates, and the reactants' complex and the deepest one where the potential binds them by over 34 kJ/mol, in one whole spin. That functional also gave the harmonic vibrations (by finite differences), the dipoles, the Mayer bond orders and the Hirshfeld charges, whose free atoms are spherical, spin-restricted Hartree–Fock ones.", "energies": "Single points on those structures in def2-TZVPD, with no counterpoise correction. ωB97M-V is the main method, and each molecule has the spin that is lowest in it. Open shells are unrestricted, and so is a singlet saddle, pair's complex or molecule with a partly filled d shell, where ωB97X-D3(BJ) finds that lower. Those states were tested for stability only in that functional, from which the others start. The d⁰ molecules of Cr, Ru and Os were tested too, unless a doubt says otherwise, but are taken as open shells only where all four functionals prefer that by 8 kJ/mol or more, since exact exchange favours it. Other singlet molecules are restricted and untested. r²SCAN has no exact exchange, and usually puts barriers too low. Spin–orbit coupling is left out, but for the levels of free O, OH and halogen atoms, which are from separate first-order PBE0 runs in our DFT code.", "CCSD(T)": "On restricted Hartree–Fock orbitals with a frozen core, in def2-TZVPP, plus MP2's change on going to def2-QZVPP. It isn't extrapolated to a complete basis. Transition metals' outer s and p shells, and the d shells of Ga to Br and In to I, are correlated in these valence bases with no counterpoise correction, which overbinds their saddles and complexes (by up to 26 kJ/mol, or 39%, in a few tests in MP2).", "thermal_terms": "Ideal gases at 1 bar, of rigid rotors with unscaled harmonic vibrations, each in one conformer. The entropy of modes under about 100 cm⁻¹ is damped by Grimme's formula. All the methods share these terms.", "rates": "Transition-state theory from the free reactants over each saddle, with Eckart's tunnelling. That is in series with their meeting, as hard spheres 5 Å across, and with the products' parting, by detailed balance with such a meeting (or for a single product, with its falling apart at kT/h). They're forward rates, in the limit of high pressure, with any complex in a steady state. An error of 10 kJ/mol changes one eightfold at 300 °C. The shared entropies' error can be tenfold too, and isn't in the spread."}, "known_errors": ["Against measurements on small molecules, ωB97M-V missed three of our five marks. Its reaction enthalpies are off by 7 kJ/mol on average (8%) in 27 cases with no transition metal, which passed, and by 20 (24%) in 14 with one, which missed. Its 16 rates of abstraction are off threefold on average, which passed. Its 12 other rates are off twentyfold, and their changes between like cases by 106%, which missed. The worst are its only two of transition metals: Ti(NMe2)4 with NH3 is ten million times too slow, for no known reason, and Fe(CO)4 with H2, which changes spin, 20,000 times too fast. Its 20 activation energies are off by 7 kJ/mol (42%), which missed. In that order CCSD(T), which lacks that Ti case, is off by 6%, 16%, elevenfold, eightfold and 21%. Four more cases have no calculated rate. Nearly all the rates are of silanes and germanes, and none is of Mo, W, Ru, Rh or Ir, nor of an exchange between centres, a silylation, an addition to an oxo or a transfer of O.", "In 47 random cases with a rate, most of them small, a separate search from other random starts gave one over ten times higher in 1 (2%), by 300,000 times, and over ten times lower in 2.", "DFT refines only the potential's lowest saddle for a stage, unless that fails. "], "molecules": {"SiBr3NH2": {"spin": "singlet", "reacting_bonds": ["Si–Br 2.19 Å, order 1.21"], "charges_e": ["Si +0.32"], "dipole_D": 2.36, "symmetry_number": 1}, "NH3": {"spin": "singlet", "reacting_bonds": ["H–N 1.01 Å, order 1.00"], "dipole_D": 1.7, "symmetry_number": 3}, "SiBr2(NH2)2": {"spin": "singlet", "reacting_bonds": ["Si–N 1.69 Å, order 1.32"], "charges_e": ["Si +0.38"], "dipole_D": 2.49, "symmetry_number": 2}, "HBr": {"spin": "singlet", "reacting_bonds": ["H–Br 1.42 Å, order 0.99"], "dipole_D": 0.95, "symmetry_number": 1}}, "reaction_enthalpy_at_298_K_kJ_mol": {"ωB97M-V": 6.1, "PW6B95-D3(BJ)": 10.6, "PBE0-D3(BJ)": 11.6, "r²SCAN-D4": 7.9, "CCSD(T)": 6.7, "range": "5.5 kJ/mol, 64% of their mean size", "signs": "agree"}, "of_which_zero_point_kJ_mol": -6.0, "reaction_entropy_at_298_K_J_mol_K": -9.0, "ωB97M-V_reaction_free_energy_at_1_bar_kJ_mol": {"100 °C": 9.1, "200 °C": 9.4, "300 °C": 9.4, "400 °C": 9.2}, "paths": [{"whole_spin": "singlet", "tries": 240, "path": "The lowest found. A lower one may exist.", "stages": [{"saddle_between": "the reactants' complex and the products' complex, by descents in DFT", "imaginary_mode_cm-1": "91i", "enthalpy_over_the_free_reactants_at_298_K_kJ_mol": {"ωB97M-V": 12.9, "PW6B95-D3(BJ)": 15.9, "PBE0-D3(BJ)": 7.4, "r²SCAN-D4": 8.5, "CCSD(T)": 18.6, "range": "11.2 kJ/mol, 88% of their mean size", "signs": "agree"}, "of_which_zero_point_kJ_mol": 11.4, "entropy_at_298_K_J_mol_K": -166.2, "parting": ["Si–Br 3.16 Å, order 0.25", "H–N 1.08 Å, order 0.77"], "forming": ["Si–N 1.84 Å, order 0.89", "H–Br 2.02 Å, order 0.32"], "charge_on_the_first_reactants_atoms_e": -0.33, "structure_Å": "N 0.00 0.00 0.00; H -0.72 0.03 0.71; H 0.83 -0.54 0.21; Si -0.34 0.48 -1.56; Br -2.83 1.47 0.13; Br 1.59 0.31 -2.64; Br -1.83 -0.43 -2.85; N -0.62 2.30 -1.69; H -1.50 2.42 -1.07; H -0.80 2.60 -2.65; H 0.16 2.83 -1.31"}]}], "rates": {"°C": [100, 200, 300, 400], "log10_rate_constant_cm3_per_molecule_and_s": {"ωB97M-V": [-16.9, -16.4, -16.0, -15.7], "PW6B95-D3(BJ)": [-17.3, -16.7, -16.3, -15.9], "PBE0-D3(BJ)": [-16.1, -15.8, -15.5, -15.3], "r²SCAN-D4": [-16.3, -15.9, -15.6, -15.4], "CCSD(T)": [-17.7, -17.0, -16.5, -16.1], "range": [1.6, 1.2, 1.0, 0.8]}, "ωB97M-V_log10_chance_per_collision": [-7.6, -7.2, -6.8, -6.6], "ωB97M-V_limited_at_300_°C_by": "a saddle", "ωB97M-V_tunnelling_factor_at_the_highest_saddle": [1.0, 1.0, 1.0, 1.0]}, "run_times": ["search over shapes, conformers and spins, with the learned potential OrbMol-v2, 4 runs (2 to 9 atoms): 12 to 27 s each on 4 vCPUs (AMD EPYC, Intel Xeon).", "ωB97X-D3(BJ) relaxations and vibrations, and single points in four functionals, in PySCF, 2 runs (7 to 9 atoms): 269 to 492 s each on 8 vCPUs (AMD EPYC).", "ωB97X-D3(BJ) relaxations and vibrations, and single points in four functionals, in PySCF, 2 runs (2 to 4 atoms): 10 to 16 s each on 4 vCPUs (AMD EPYC).", "search for a reaction's path, with the learned potential OrbMol-v2, 2 runs (11 atoms): 231 to 414 s each on 16 vCPUs (AMD EPYC).", "ωB97X-D3(BJ) saddle search and vibrations, and single points in four functionals, in PySCF (11 atoms): 2,811 s on 8 vCPUs (AMD EPYC).", "CCSD(T) in a triple-zeta basis, and MP2 in that and a quadruple-zeta one, in PySCF, 3 runs (7 to 11 atoms): 456 to 1,494 s each on 16 vCPUs (AMD EPYC, Intel Xeon).", "CCSD(T) in a triple-zeta basis, and MP2 in that and a quadruple-zeta one, in PySCF, 2 runs (2 to 4 atoms): 6 to 8 s each on 4 vCPUs (AMD EPYC)."]}